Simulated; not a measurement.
{"formula": "K3Ag2O4", "space_group": "Cmcm", "property": "Bader charges", "method": {"name": "r²SCAN, with Bader's analysis of the density", "program": "our DFT code", "known_error": "In our tests on over 100 crystals, our DFT code's and VASP's mean charges of an element differed by 0.01 e in the median, and by about 0.3 e at most, in perchlorates, where our DFT code's match a calculation with all the electrons."}, "notes": ["Sites are numbered by element in the order of the structure's list, and are given only where an element's atoms differ by 0.05 e or more.", "A Bader charge is not an oxidation state: in a salt it's usually smaller, and in an alloy it also counts how the atoms share the space.", "Our own script averages the atoms' charges, and gives any maximum of the density on a bond between two like atoms of a non-metal or metalloid to those atoms.", "The remaining notes are on the crystal's structure and ground state.", "r²SCAN can choose the wrong magnetic order, or give one to a crystal that really has none."], "caution": "The crystal's structure or ground state is in some doubt; see the notes after the results.", "values": {"mean_charges_e": {"K": 0.83, "Ag": 0.89, "O": -1.07}, "charges_of_unlike_sites_e": {"Ag1": 1.02, "Ag2": 0.76}, "mean_basin_volumes_Å3": {"K": 20.3, "Ag": 20.3, "O": 16.2}}, "structure": {"cell": {"a": 6.241, "b": 9.091, "c": 11.846}, "sites": [["K", "4c", 0, 0.3122, 0.25], ["K", "8f", 0, 0.3502, 0.5638], ["Ag", "4a", 0, 0, 0], ["Ag", "4c", 0, 0.9263, 0.25], ["O", "16h", 0.2183, 0.0781, 0.6088]], "relaxed_in": "r²SCAN", "starting_structure": "a guess, made by putting other elements into another crystal's structure, and relaxing or resizing it with learned potentials"}, "ground_state": {"method": "r²SCAN", "program": "our DFT code", "energy_above_hull_meV_per_atom": 0, "magnetic_order": "antiferromagnetic"}, "notes_on_the_results": {"notes": ["The remaining notes are on the crystal's structure and ground state.", "Without a U, the gap in r²SCAN of a compound with moments on an open d shell can be several times too narrow."]}, "run_times": {"this_property": ["Our DFT code, r²SCAN single point with Bader charges (36 atoms, 72 k-points, spin-polarised): 3.3 min on 16 vCPUs (Intel Xeon)."]}}